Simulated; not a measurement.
{"formula": "YNi4In", "space_group": "Cmmm", "property": "plasma frequency and Fermi velocity", "method": {"name": "r²SCAN", "program": "The DFT code and BoltzTraP2 26.3.1", "known_error": "In our tests on 28 metals, its plasma frequencies missed the measured ones by 13% in the median and were mostly too high, most of all in the magnets Fe and FeSn, at 1.7 and 2.6 times the measured."}, "notes": ["BoltzTraP2 interpolated the bands from 7038 irreducible k-points. The sums over the Fermi surface are at 300 K, without spin–orbit coupling. The plasma frequency is Drude's, unscreened. All electrons are taken to have one mean free path λ, which isn't calculated. Correlations that make electrons heavier are left out."], "values": {"plasma_frequency_eV": 3.99, "rms_fermi_velocity_1e5_m_per_s": 3.81, "resistivity_times_mean_free_path_1e-16_ohm_m2": 12.6, "lowest_plasma_frequency_eV": 3.96, "highest_plasma_frequency_eV": 4.03, "resistivity_times_mean_free_path_along_best_axis_1e-16_ohm_m2": 11.9, "resistivity_times_mean_free_path_along_worst_axis_1e-16_ohm_m2": 13.8}, "structure": {"cell": {"a": 4.957, "b": 8.932, "c": 4.066}, "sites": [["Y", "2a", 0, 0, 0], ["Ni", "4f", 0.25, 0.25, 0.5], ["Ni", "4i", 0, 0.3105, 0], ["In", "2c", 0.5, 0, 0.5]], "relaxed_in": "r²SCAN", "starting_structure": "a guess, made by putting other elements into a known structure and scaling its cell"}, "ground_state": {"method": "r²SCAN", "program": "dft", "energy_above_hull_meV_per_atom": 54, "magnetic_order": "none"}, "notes_on_the_results": {"notes": ["The plasma frequency is 4.03 eV along a, 3.97 along b and 3.96 along c, with a root mean square of 3.99. On their own k-mesh, these sums have 0.63 states per eV and atom at the Fermi level.", "The resistivity times λ is 11.9 × 10⁻¹⁶ Ω m² along a, 12.3 along c and 13.8 along b, with a harmonic mean of 12.6.", "The remaining notes are on the crystal's structure and ground state.", "The crystal lies 54 meV per atom above another structure of this formula, one built by analogy with a form of HoNi₄In, in space group F-43m."]}, "run_times": {"this_property": ["r²SCAN single point with band energies, 5 runs (6 atoms, 504 k-points): from 14 s (bands at 150 k-points) to 50 s (bands at 320 k-points) on 4 vCPUs (Intel Xeon), summing to 2.8 min.", "r²SCAN single point with band energies, 9 runs (6 atoms, 504 k-points): from 5 s (bands at 381 k-points) to 21 s (bands at 1,408 k-points) on 16 vCPUs, summing to 2.0 min.", "BoltzTraP2, band interpolation and Boltzmann transport, 4 runs (6 atoms, 6 bands): from 7 s (150 irreducible k-points) to 50 s (2,592 irreducible k-points) on 4 vCPUs (AMD EPYC), summing to 74 s.", "BoltzTraP2, band interpolation and Boltzmann transport (6 atoms, 6 bands, 7,038 irreducible k-points): 2.5 min on 32 vCPUs (Intel Xeon).", "Together these used 2.1 vCPU-hours."]}}